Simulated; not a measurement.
{"title": "Ordered monolayers of R–SH (R = pentafluorophenyl) on bare monoclinic HfO₂(001)", "method": "Plane-wave PAW DFT in VASP 6.6.1, at 0 K with no vibrations. rev-vdW-DF2 relaxed the structures, and r²SCAN+rVV10, optB88-vdW and BEEF-vdW are single points on those. The three vdW-DFs use VASP's recommended PAW datasets at 500 eV, and r²SCAN+rVV10 harder ones at 600 eV. The single points have real-space projectors, a dipole correction and on a metal a finer mesh of k-points than the relaxations. Smearing is Gaussian, of 0.15 eV on a metal and otherwise 0.03, and energies are extrapolated to none. At each density, rigid molecules with extended chains were packed from random starts, the learned potential PET-MAD-S with D3 relaxed and varied the best of those, and DFT relaxed the lowest few. The free molecule is the lowest of up to four conformers, with its chain extended. A second search on the potential began from the lowest arrangements of the heads and their protons that it had found with ethyl tails.", "known_errors": "This kind of calculation missed our marks against measured monolayers, each of which was compared at its measured density, or else at the one with the lowest energy per molecule. For 33 layers the change of work function was off by 0.5 to 0.6 eV (69 to 87%, by the functional), mostly too negative, which is about as poor as guessing one value. Only 8 of those were measured from a clean face, and there rev-vdW-DF2 was off by 0.4 eV (56%). The tilts of 22 were off by 23° (109%), mostly too large. The thicknesses of 13 were off by 18%, and the densities of 18 by 19%, both mostly too small. The energies are unchecked. A second, harder search of 55 random layers found a packing over 0.1 eV lower for 3 of them, by up to 0.3 eV (16%). It moved their changes of work function, which depend strongly on the packing, by about 0.14 eV (12%) on average, and by up to 1.6 eV. Finer k-points moved 16 layers' energies by at most 0.02 eV (0.3% on average). The layer is a perfect crystal with at most three molecules in its cell, on a flat face. So small a cell can space the heads unevenly, which overstates a layer's crowding. A real layer has disordered chains, domains and pinholes, and may rebuild the face, as thiolates do on Cu, Ag and Au by binding adatoms. The search started from the stated form of the head, with acidic protons free to move, so another form may be lower. No barrier to forming the layer, or to its falling apart, was calculated. The energies leave out the entropy that a gas loses on binding, and any solvent, so they don't by themselves say which density forms. ", "face": {"name": "bare monoclinic HfO₂(001)", "made": "The slab was cut from the bulk crystal, with 4 trilayers, of which the lowest is held. Its back is bare and relaxed. It keeps the lattice constants of r²SCAN+rVV10, and was relaxed again in each layer's own cell.", "reference": "In some cells the clean face takes another form, which in rev-vdW-DF2 lowers its energy by 0.26 eV per nm², and changes its work function by +0.32 eV. The energies and changes of work function all count from that form, whose gain per area and vacuum level are from runs in one such cell."}, "molecule": {"formula": "C₆HF₅S", "smiles": "Sc1c(F)c(F)c(F)c(F)c1F", "R": "pentafluorophenyl"}, "equation": "R–SH → RS* + H*", "notation": "* marks what is on the face, and a negative energy is downhill from the clean face and the gas. The H* is on one of the face's anions. A tilt is from the face's normal, and the thickness runs from the clean face's highest atom to each molecule's highest, both other than H, and is averaged over the cell's molecules. The change of work function is that of the vacuum level over the face, against that under the slab. It leaves out band bending.", "layers": [{"molecules_per_nm²": 3.79, "area_per_molecule_Å²": 26.4, "molecules_in_the_cell": 2, "k_points": "3×2", "energy_of_the_equation_per_molecule_eV": {"rev-vdW-DF2": -1.64, "r²SCAN+rVV10": -2.0, "optB88-vdW": -1.9, "BEEF-vdW": -1.16}, "energy_per_area_in_rev-vdW-DF2_eV_per_nm²": -6.2, "change_of_work_function_eV": {"rev-vdW-DF2": 0.2, "r²SCAN+rVV10": 0.2, "optB88-vdW": 0.22, "BEEF-vdW": 0.31}, "tilt_of_each_tail_degrees": [32, 36], "thickness_Å": 5.9, "each_molecule's_bonds_to_the_face_Å": ["S–Hf 2.56, S–Hf 2.97", "S–Hf 2.57"], "packings_relaxed_with_the_potential": 346, "DFT's_other_packings_above_it_eV_per_molecule": [0.0, 0.0, 0.03]}, {"molecules_per_nm²": 2.53, "area_per_molecule_Å²": 39.6, "molecules_in_the_cell": 2, "k_points": "2×3", "energy_of_the_equation_per_molecule_eV": {"rev-vdW-DF2": -1.82, "r²SCAN+rVV10": -2.14, "optB88-vdW": -2.08, "BEEF-vdW": -1.54}, "energy_per_area_in_rev-vdW-DF2_eV_per_nm²": -4.6, "change_of_work_function_eV": {"rev-vdW-DF2": 0.25, "r²SCAN+rVV10": 0.27, "optB88-vdW": 0.26, "BEEF-vdW": 0.32}, "tilt_of_each_tail_degrees": [38, 68], "thickness_Å": 4.8, "each_molecule's_bonds_to_the_face_Å": ["S–Hf 2.57", "S–Hf 2.50"], "packings_relaxed_with_the_potential": 314, "DFT's_other_packings_above_it_eV_per_molecule": [0.01, 0.01, 0.17], "notes_on_the_results": {"doubts": ["One of the face's O has moved by 1.9 Å under the layer, and the values include that change of the face."]}}, {"molecules_per_nm²": 1.9, "area_per_molecule_Å²": 52.8, "molecules_in_the_cell": 1, "k_points": "3×2", "energy_of_the_equation_per_molecule_eV": {"rev-vdW-DF2": -2.03, "r²SCAN+rVV10": -2.36, "optB88-vdW": -2.26, "BEEF-vdW": -1.66}, "energy_per_area_in_rev-vdW-DF2_eV_per_nm²": -3.8, "change_of_work_function_eV": {"rev-vdW-DF2": 0.43, "r²SCAN+rVV10": 0.46, "optB88-vdW": 0.44, "BEEF-vdW": 0.49}, "tilt_of_each_tail_degrees": [60], "thickness_Å": 4.6, "each_molecule's_bonds_to_the_face_Å": ["S–Hf 2.59"], "packings_relaxed_with_the_potential": 164, "DFT's_other_packings_above_it_eV_per_molecule": [0.17, 0.25, 0.36]}], "between_the_densities": {"molecules_per_nm²_with_the_lowest_energy_per_molecule": {"rev-vdW-DF2": 1.9, "r²SCAN+rVV10": 1.9, "optB88-vdW": 1.9, "BEEF-vdW": 1.9}, "one_density_is_within_0.05_eV_of_the_lowest_in_every_method": true, "energy_of_each_added_molecule_eV": {"from 1.90 to 2.53 per nm²": {"rev-vdW-DF2": -1.2, "r²SCAN+rVV10": -1.5, "optB88-vdW": -1.5, "BEEF-vdW": -1.2}, "from 2.53 to 3.79 per nm²": {"rev-vdW-DF2": -1.3, "r²SCAN+rVV10": -1.7, "optB88-vdW": -1.5, "BEEF-vdW": -0.4}}, "note": "An added molecule's energy is a small difference between two layers, which magnifies their errors several times."}, "structure_of_one_layer": {"molecules_per_nm²": 3.79, "cell_Å": [[5.089, 0.0, 0.0], [0.0, 10.368, 0.0], [0.0, 0.0, 36.0]], "atoms_Å": ["O 4.04 3.69 1.00 held", "O 1.29 1.03 1.26 held", "Hf 2.81 4.95 1.89 held", "Hf 0.11 2.40 2.10 held", "O 1.55 3.67 2.67 held", "O 3.63 1.30 3.00 held", "O 3.94 3.97 3.57", "O 0.85 1.63 4.02", "Hf 2.48 2.82 4.46", "Hf 4.75 0.22 4.83", "O 1.28 4.24 5.24", "O 3.17 1.30 5.75", "O 3.62 3.83 6.15", "O 0.40 0.91 6.72", "Hf 2.09 4.97 7.08", "Hf 4.29 2.35 7.47", "O 0.91 3.48 7.79", "O 2.77 1.23 8.40", "O 3.23 3.90 8.80", "O 0.01 1.67 9.36", "Hf 1.59 2.84 9.68", "Hf 3.95 0.18 10.05", "O 0.56 4.30 10.42", "O 2.70 1.61 10.99", "O 4.04 8.87 1.00 held", "O 1.29 6.22 1.26 held", "Hf 2.81 10.13 1.89 held", "Hf 0.11 7.58 2.10 held", "O 1.55 8.85 2.67 held", "O 3.63 6.48 3.00 held", "O 3.94 9.15 3.57", "O 0.85 6.81 4.02", "Hf 2.48 7.99 4.46", "Hf 4.75 5.40 4.83", "O 1.27 9.40 5.25", "O 3.17 6.48 5.76", "O 3.62 9.01 6.16", "O 0.40 6.10 6.74", "Hf 2.07 10.12 7.08", "Hf 4.30 7.54 7.51", "O 0.91 8.66 7.85", "O 2.78 6.43 8.42", "O 3.22 9.09 8.81", "O -0.03 6.91 9.46", "Hf 1.61 8.07 9.77", "Hf 3.97 5.35 10.08", "O 0.54 9.57 10.41", "O 2.42 6.50 10.94", "S 3.27 -1.31 12.03", "C 2.28 -0.67 13.32", "C 1.19 -1.40 13.81", "F 0.82 -2.54 13.15", "C 0.54 -1.06 14.99", "F -0.49 -1.79 15.46", "C 0.98 0.04 15.73", "F 0.34 0.38 16.86", "C 2.07 0.77 15.28", "F 2.50 1.83 16.00", "C 2.70 0.42 14.09", "F 3.78 1.14 13.70", "S 3.66 4.14 12.33", "C 2.46 4.64 13.52", "C 1.39 3.82 13.89", "F 1.15 2.69 13.18", "C 0.62 4.07 15.01", "F -0.38 3.23 15.36", "C 0.88 5.18 15.81", "F 0.10 5.45 16.88", "C 1.93 6.03 15.48", "F 2.20 7.10 16.24", "C 2.70 5.75 14.35", "F 3.74 6.56 14.06", "H 2.31 6.52 11.91", "H 2.97 2.08 11.82"]}, "run_times": ["rev-vdW-DF2 relaxation of a molecule in VASP, with the learned potential PET-MAD-S choosing the steps (13 atoms): 239 s on 32 vCPUs (AMD EPYC).", "single points of a molecule in VASP, in rev-vdW-DF2, optB88-vdW, BEEF-vdW (13 atoms): 351 s on 32 vCPUs (AMD EPYC).", "single points of a molecule in VASP, in r²SCAN+rVV10 (13 atoms): 213 s on 32 vCPUs (AMD EPYC).", "search over packings with the learned potential PET-MAD-S and D3, 12 runs (66 to 98 atoms): 283 to 890 s each on 32 vCPUs (AMD EPYC, Intel Xeon).", "rev-vdW-DF2 relaxation in VASP, with the learned potential PET-MAD-S choosing the steps, 14 runs (61 to 98 atoms): 299 to 2,525 s each on 32 vCPUs (AMD EPYC, Intel Xeon).", "rev-vdW-DF2 relaxation in VASP, with the learned potential PET-MAD-S choosing the steps, 5 runs (48 atoms): 321 to 1,276 s each on 16 vCPUs (AMD EPYC).", "single points in VASP, in rev-vdW-DF2, optB88-vdW, BEEF-vdW, 4 runs (61 to 98 atoms): 301 to 747 s each on 32 vCPUs (AMD EPYC).", "single points in VASP, in r²SCAN+rVV10, 6 runs (48 to 98 atoms): 476 to 2,539 s each on 32 vCPUs (AMD EPYC).", "single points in VASP, in rev-vdW-DF2, with spin, 3 runs (61 to 98 atoms): 310 to 1,079 s each on 32 vCPUs (AMD EPYC).", "single points in VASP, in rev-vdW-DF2, optB88-vdW, BEEF-vdW, 2 runs (48 atoms): 645 to 784 s each on 16 vCPUs (AMD EPYC, Intel Xeon).", "search over packings with the learned potential PET-MAD-S and D3, 7 runs (57 to 61 atoms): 186 to 340 s each on 16 vCPUs (AMD EPYC, Intel Xeon)."]}